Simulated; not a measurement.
{"material": "I4/mmm In(101) on P6₃/mmc WSe₂(0001)", "family": "metals on semiconductors and insulators", "design": {"substrate": "WSe2", "film": "In", "fit": 1}, "method": "One abrupt interface between two stoichiometric slabs in vacuum, at 0 K, with the film strained to the substrate. Each crystal was relaxed beforehand in r²SCAN+rVV10 in VASP. The learned potential PET-MAD ranked its faces and endings, and with D3 chose the arrangement, and but for a ferromagnet set the film's thinning and inner displacements and each slab's far face, which DFT holds as they are. r²SCAN+rVV10 in our DFT code (PAW, 480 eV, dipole correction) relaxed up to 6 Å on each side of the interface, and the same atoms of each slab alone, for up to three pairs of endings. The values are those of the pair with the highest work of separation less what its two cuts cost in the potential. Band edges are those of the unstrained bulk crystals in HSE06, plus any spin–orbit shift from r²SCAN in VASP, lined up by the atoms' potentials in each slab's middle, and followed to the interface along any field there.", "check_against_measurements": {"summary": "The barriers were compared with published measurements on 249 pairs, whatever face was measured and with a pair's two barriers related by its measured gap, and were 0.45 eV off for electrons and 0.53 for holes (root mean square), with the largest misses on wide gaps. Their differences between two substrates under one metal beat predicting none, though for electrons only narrowly without the gaps of over 5 eV, but those between two metals on one substrate didn't: they were 0.44 eV off against 0.38, though 70% of those measured at 0.2 eV or more had the right sign. The works were compared with those of 62 pairs, mostly from liquid drops on ceramics or glass and then raised by 28% (the median by which the solid metals' calculated surface energies exceed their liquids' measured surface tensions), and were 0.76 J/m² too high on average, most of all on nitrides, SiC and diamond, and their differences were worse than predicting none (1.04 against 0.54 J/m²). The dipole is unchecked. Where two metals' barriers were calculated to differ by 0.65 eV or more, the measured difference was typically a third of that, so a ranking of metals is the calculation's, and may not hold in real contacts. The 25 electron barriers that were calculated at 0.6 eV or less, with 1.5 eV or more for holes, were 0.5 eV too low on average. About a fifth of the library was added after this comparison: most of its magnets, ordered alloys and semimetals, every crystal of over 24 atoms, and those with Pr, Nd or a noble gas. Eleven electron barriers with those metals, seven of them Cr's, were then 0.77 eV off, or 0.43 without Cr on BN, which was 2.2 eV too low. Three more were stopped unfinished.", "properties": {"electron barrier": {"bar": "missed, with an error in a change of substrate of 0.63 eV, against a bar of 0.40 and 1.31 for predicting no change", "least_change_taken_as_resolved": "0.65 eV"}, "hole barrier": {"bar": "missed, with an error in a change of substrate of 0.80 eV, against a bar of 0.40 and 1.71 for predicting no change", "least_change_taken_as_resolved": "0.8 eV"}}, "failed": {"a barrier's change between two metals on one substrate": "an error of 0.44 eV, against a bar of 0.40 and 0.38 for predicting no change", "work of separation": "an error in a change of 1.04 J/m², against a bar of 0.45 and 0.54 for predicting no change"}}, "warnings": ["Nothing tests whether the two crystals would react, or whether this interface could be grown. Other faces, endings or oxygen contents can give very different values."], "caution": "Some of these results are doubtful; see the notes after them.", "substrate": {"formula": "WSe2", "space_group": "P6_3/mmc", "face": "(0001)", "cells_in_the_ending": 1, "outer_planes_before_relaxing": "Se, W at 1.7 Å", "hse06_gap_eV": 1.42, "spin_orbit_coupling_included": true, "bare_ionisation_energy_eV": 5.12, "bare_electron_affinity_eV": 3.7}, "film": {"formula": "In", "space_group": "I4/mmm", "face": "(101)", "cells_in_the_ending": 1, "outer_planes_before_relaxing": "In, In at 2.7 Å", "bare_work_function_eV": 4.0}, "fit": "1 cell of In(101) on 1 of WSe₂(0001), with [1-1-1] along [11-20], in 9.4 Å² and 17 atoms; the film is strained by −0.2% and −0.9% in the plane and +1.1% along its normal", "values": {"electron_barrier_eV": 0.29, "hole_barrier_eV": 1.12, "work_of_separation_J_per_m2": 0.39, "shortest_distance_across_A": 3.45, "interface_dipole_eV": 0.0}, "standard_errors": {}, "definitions": {"electron_barrier_eV": "The substrate's conduction edge less the Fermi level.", "hole_barrier_eV": "The Fermi level less the substrate's valence edge.", "work_of_separation_J_per_m2": "The energy to part the interface into two relaxed slabs, with the film still strained.", "shortest_distance_across_A": "The shortest distance between an atom of the substrate and one of the film.", "interface_dipole_eV": "How far joining raises the film's levels against the substrate's, from where a common vacuum level puts them."}, "search": ["the learned potential PET-MAD, with D3's dispersion, relaxed 32 placings, and has a work of separation of 0.47 J/m² for this one", "WSe₂ ends, before relaxing and in one cell of its face, in Se, W at 1.7 Å"], "other_endings": [], "bonding": "shortest distance across 3.45 Å (In–Se, the film's atom first); contacts within 1.17 times their covalent radii and 0.7 Å of both atoms' shortest: none", "structure": {"cell_A": [[3.299, 0.0, 0.0], [-1.65, 2.857, 0.0], [0.0, 0.0, 50.4]], "symbols": "Se W Se Se W Se Se W Se Se W Se In In In In In", "substrate_atoms": 12, "positions_from_the_learned_potential_A": [[1.66, 0.95, 6.59], [0.0, 1.9, 8.25], [1.65, 0.95, 9.91], [-0.0, 1.9, 13.23], [1.65, 0.95, 14.89], [-0.0, 1.9, 16.56], [1.65, 0.95, 19.77], [-0.0, 1.9, 21.44], [1.65, 0.95, 23.1], [-0.07, 1.95, 26.42], [1.58, 0.99, 28.08], [-0.07, 1.94, 29.74], [2.2, 1.5, 43.81], [0.53, 2.43, 41.09], [0.51, 0.52, 38.43], [2.16, 1.45, 35.77], [0.28, 2.2, 32.99]], "relaxed_positions_A": [[1.66, 0.95, 6.59], [0.0, 1.9, 8.25], [1.65, 0.95, 9.91], [0.0, 1.9, 13.23], [1.65, 0.95, 14.89], [0.0, 1.9, 16.56], [1.65, 0.95, 19.77], [0.0, 1.9, 21.44], [1.65, 0.95, 23.1], [-0.08, 1.91, 26.34], [1.57, 0.96, 28.01], [-0.08, 1.91, 29.68], [2.26, 1.46, 43.83], [0.59, 2.4, 41.11], [0.57, 0.49, 38.45], [2.3, 1.36, 35.82], [0.19, 2.42, 33.08]], "largest_force_eV_per_A": 0.023}, "notes_on_the_results": {"known_limit": "Against measurements of liquid metals on crystals with a gap, this method's works of separation did worse than predicting no change. They are those of ideal, clean faces, and can be many times the measured ones, above all on diamond, SiC and nitrides. "}, "run_times": ["structure search with the learned potential PET-MAD and D3 (17 atoms): 46 s on 16 vCPUs (Intel Xeon).", "r²SCAN+rVV10 potentials and edges of a bulk crystal in our DFT code (6 atoms): 6 s on 16 vCPUs (AMD EPYC).", "HSE06 band edges of a bulk crystal in our DFT code (6 atoms): 15 s on 16 vCPUs (AMD EPYC).", "r²SCAN+rVV10 relaxation of a slab in our DFT code, 3 runs (5 to 17 atoms): 20 to 57 s each on 16 vCPUs (Intel Xeon).", "r²SCAN+rVV10 single point of a slab in our DFT code, 3 runs (5 to 17 atoms): 5 to 41 s each on 16 vCPUs (AMD EPYC, Intel Xeon)."]}